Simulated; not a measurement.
{"material": "P-3m1 Mg₃Sb₂(0001) on I4/mmm Ba₄Sb₂O(101)", "family": "junctions of semiconductors and insulators", "design": {"substrate": "Ba4Sb2O", "film": "Mg3Sb2", "fit": 1}, "method": "One abrupt interface between two stoichiometric slabs in vacuum, at 0 K, with the film strained to the substrate. Indices are on the axes of each space group's standard setting. Each crystal was relaxed beforehand in r²SCAN+rVV10 in VASP. The learned potential PET-MAD ranked its faces and endings, and with D3 chose the arrangement, and but for magnetic metals and some other magnets set the film's thinning and inner displacements and each slab's far face, which DFT holds as they are. r²SCAN+rVV10 in our DFT code (PAW, 480 eV, dipole correction) relaxed up to 6 Å on each side of the interface, and the same atoms of each slab alone, for up to three pairs of endings. The values are those of the pair with the highest work of separation less the cost of its two cuts, which is the potential's less what the bare slabs gain in DFT. Band edges are those of the unstrained bulk crystals in HSE06, plus any spin–orbit shift from r²SCAN in VASP, lined up by the atoms' potentials in each slab's middle, and followed to the interface along any field there.", "check_against_measurements": {"summary": "The valence offsets were compared with published measurements on 103 pairs, whatever face was measured, and the conduction offsets on 40, many of them derived from measured gaps. They were 0.91 and 0.93 eV off (root mean square). Half of the valence offsets were within 0.38 eV, but 19 missed by over 1 eV, and the worst by 3.9 eV. Sorted afterwards, those with a face that is said to be made neutral by a partly filled plane, or with a warning of a field, did no better than predicting no change, and those with a gap of over 6 eV were about 1.2 eV off. The work and the dipole are unchecked. About a fifth of the library was added after this comparison: most of its magnets, ordered alloys and semimetals, every crystal of over 24 atoms, and those with Pr, Nd or a noble gas.", "properties": {"valence offset": {"bar": "missed, with a mean error in a change of 0.92 eV, against a bar of 0.35 and 1.76 for predicting no change", "least_change_taken_as_resolved": "0.95 eV"}, "conduction offset": {"bar": "missed, with a mean error in a change of 0.70 eV, against a bar of 0.35 and 1.42 for predicting no change", "least_change_taken_as_resolved": "0.95 eV"}}}, "known_limit": "Our DFT code often warns that a k-mesh, which is shifted off Γ, lacks the crystal's symmetry. For 107 bulk crystals with that warning, the HSE06 gaps were within 0.1 eV of VASP's. Its effect on the slabs is untested.", "warnings": ["Nothing tests how far the two crystals would react in time, or whether this interface could be grown. Other faces, endings or oxygen contents can give very different values."], "caution": "Some of these results are doubtful; see the notes after them.", "substrate": {"formula": "Ba4Sb2O", "space_group": "I4/mmm", "lattice_lengths_A": [5.251, 5.251, 18.231], "face": "(101)", "cells_in_the_ending": 1, "outer_planes_before_relaxing": "Ba, Sb at 1.0 Å, Ba at 1.7 Å, Sb at 2.4 Å", "on_the_relaxed_bare_face": "each element's outermost atom lies at a depth of 0.0 Å for Ba, 0.9 Å for Sb and 3.7 Å for O", "hse06_gap_eV": 0.96, "r2scan_rvv10_gap_without_spin_orbit_coupling_eV": 0.91, "spin_orbit_coupling_included": true, "bare_ionisation_energy_eV": 2.67, "bare_electron_affinity_eV": 1.72}, "film": {"formula": "Mg3Sb2", "space_group": "P-3m1", "lattice_lengths_A": [4.559, 4.559, 7.203], "face": "(0001)", "cells_in_the_ending": 1, "outer_planes_before_relaxing": "Mg, Sb at 1.0 Å, Mg at 2.6 Å", "on_the_relaxed_bare_face": "each element's outermost atom lies at a depth of 0.0 Å for Mg and 0.5 Å for Sb", "note": "The lattice lengths are the unstrained crystal's, and the bare levels the strained film's.", "hse06_gap_eV": 0.52, "r2scan_rvv10_gap_without_spin_orbit_coupling_eV": 0.54, "spin_orbit_coupling_included": true, "bare_ionisation_energy_eV": 3.91, "bare_electron_affinity_eV": 3.4}, "fit": "8 cells of Mg₃Sb₂(0001) on 3 of Ba₄Sb₂O(101), with [14-50] along [1-3-1], in 149.4 Å² and 265 atoms; the film is strained by +4.0% and −0.2% in the plane and −1.0% along its normal", "values": {"valence_offset_eV": 0.29, "conduction_offset_eV": -0.15, "work_of_separation_J_per_m2": 0.92, "shortest_distance_across_A": 2.78, "interface_dipole_eV": 1.53, "alignment": "straddling (type I), with the lower conduction edge in Mg₃Sb₂ and the higher valence edge in Mg₃Sb₂"}, "standard_errors": {"work_of_separation_J_per_m2": 0.01, "valence_offset_eV": 0.22, "conduction_offset_eV": 0.22, "interface_dipole_eV": 0.08, "shortest_distance_across_A": 0.43}, "definitions": {"valence_offset_eV": "The film's valence edge less the substrate's.", "conduction_offset_eV": "The film's conduction edge less the substrate's.", "work_of_separation_J_per_m2": "The energy to part the interface into two relaxed slabs, with the film still strained.", "shortest_distance_across_A": "The shortest distance between an atom of the substrate and one of the film.", "interface_dipole_eV": "How far joining raises the film's levels against the substrate's, from where a common vacuum level puts them.", "standard_errors": "Rough allowances for tied endings, a field in a slab, charge in r²SCAN's bands or a semimetal's gap on the k-mesh. They aren't statistical, and leave out the method's own error."}, "search": ["the learned potential PET-MAD, with D3's dispersion, relaxed 32 placings of 2 pairs of endings, and has a work of separation of 0.96 J/m² for this one", "Ba₄Sb₂O ends, before relaxing and in one cell of its face, in Ba, Sb at 1.0 Å, Ba at 1.7 Å, Sb at 2.4 Å", "Mg₃Sb₂ ends, before relaxing and in one cell of its face, in Mg, Sb at 1.0 Å, Mg at 2.6 Å"], "other_endings": ["in the same DFT with Ba₄Sb₂O ending in BaO, Ba at 0.9 Å, Sb at 1.8 Å, Ba at 2.5 Å, which ranks 0.02 J/m² behind: valence offset −0.15 eV, conduction offset −0.59 eV, dipole +1.69 eV and work of separation 0.90 J/m², with a bare ionisation energy of 2.07 eV for Ba₄Sb₂O and Mg–O nearest across (its joined cell's furthest atom, of Mg, moved 3.41 Å; less sure, for a field in a slab, a rearranged joined cell and a rearranged bare slab)", "another pair of endings ties with the first, in this ranking or in the potential's alone, so its values could have come first"], "bonding": "shortest distance across 2.78 Å (Mg–Sb, the film's atom first); contacts within 1.17 times their covalent radii and 0.7 Å of both atoms' shortest: Mg–Sb 3.3 per nm² at 2.78–2.95 Å, Sb–Ba 6.7 per nm² at 3.35–4.07 Å, Mg–Ba 1.3 per nm² at 3.65–4.02 Å", "structure": {"cell_A": [[-7.877, -9.486, 0.0], [7.877, -9.486, 0.0], [0.0, 0.0, 67.2]], "symbols": "Ba O Ba Sb Ba Sb Ba Ba O Ba Sb Ba Sb Ba Ba O Ba Sb Ba Sb Ba Ba O Ba Sb Ba Sb Ba Ba O Ba Sb Ba Sb Ba Ba O Ba Sb Ba Sb Ba Ba O Ba Sb Ba Sb Ba Ba O Ba Sb Ba Sb Ba Ba O Ba Sb Ba Sb Ba Ba O Ba Sb Ba Sb Ba Ba O Ba Sb Ba Sb Ba Ba O Ba Sb Ba Sb Ba Ba O Ba Sb Ba Sb Ba Ba O Ba Sb Ba Sb Ba Ba O Ba Sb Ba Sb Ba Mg Sb Mg Sb Mg Mg Sb Mg Sb Mg Mg Sb Mg Sb Mg Mg Sb Mg Sb Mg Mg Sb Mg Sb Mg Mg Sb Mg Sb Mg Mg Sb Mg Sb Mg Mg Sb Mg Sb Mg Mg Sb Mg Sb Mg Mg Sb Mg Sb Mg Mg Sb Mg Sb Mg Mg Sb Mg Sb Mg Mg Sb Mg Sb Mg Mg Sb Mg Sb Mg Mg Sb Mg Sb Mg Mg Sb Mg Sb Mg Mg Sb Mg Sb Mg Mg Sb Mg Sb Mg Mg Sb Mg Sb Mg Mg Sb Mg Sb Mg Mg Sb Mg Sb Mg Mg Sb Mg Sb Mg Mg Sb Mg Sb Mg Mg Sb Mg Sb Mg Mg Sb Mg Sb Mg Mg Sb Mg Sb Mg Mg Sb Mg Sb Mg Mg Sb Mg Sb Mg Mg Sb Mg Sb Mg Mg Sb Mg Sb Mg Mg Sb Mg Sb Mg Mg Sb Mg Sb Mg", "substrate_atoms": 105, "positions_from_the_learned_potential_A": [[-0.01, -2.39, 7.44], [5.25, -11.18, 7.68], [-0.01, -8.9, 8.61], [0.0, -5.37, 9.34], [5.25, -12.64, 9.87], [-0.01, -0.57, 10.61], [-2.62, -6.65, 11.62], [0.0, -3.67, 12.46], [-2.63, -3.67, 12.46], [5.25, -10.17, 13.32], [-0.0, -6.81, 14.29], [-2.63, -4.4, 14.99], [0.0, -1.99, 15.68], [-2.63, -8.11, 16.65], [-0.0, -5.13, 17.51], [-2.63, -5.13, 17.51], [5.25, -11.62, 18.37], [-0.0, -8.26, 19.34], [-2.63, -5.85, 20.03], [0.0, -3.44, 20.73], [-0.0, -0.08, 21.69], [0.0, -6.58, 22.55], [-2.63, -6.58, 22.55], [-2.63, -3.59, 23.42], [5.25, -9.72, 24.38], [-2.63, -7.31, 25.08], [0.0, -4.9, 25.77], [0.01, -1.47, 26.7], [-0.03, -8.03, 27.61], [-2.63, -7.73, 27.9], [-2.65, -5.04, 28.32], [5.12, -11.11, 29.37], [-2.46, -8.45, 30.59], [0.1, -5.99, 30.37], [-0.01, -2.77, 31.06], [-2.63, -11.88, 7.44], [-5.26, -11.18, 7.68], [5.25, -8.9, 8.61], [-2.62, -14.86, 9.34], [-5.25, -12.64, 9.87], [-2.63, -10.06, 10.61], [2.63, -6.65, 11.62], [-2.63, -13.16, 12.46], [2.63, -3.67, 12.46], [-5.25, -10.17, 13.32], [5.25, -6.81, 14.29], [2.63, -4.4, 14.99], [-2.63, -11.47, 15.68], [2.63, -8.11, 16.65], [-2.63, -14.61, 17.51], [2.63, -5.13, 17.51], [-5.25, -11.62, 18.37], [5.25, -8.26, 19.34], [2.63, -5.85, 20.03], [-2.63, -12.93, 20.73], [-2.63, -9.57, 21.69], [5.25, -6.58, 22.55], [2.63, -6.58, 22.55], [2.63, -3.59, 23.42], [-5.25, -9.72, 24.38], [2.63, -7.31, 25.08], [-2.63, -14.38, 25.77], [-2.61, -11.06, 26.8], [5.23, -8.11, 27.58], [2.62, -7.98, 27.76], [2.65, -5.0, 28.27], [-5.17, -11.1, 29.26], [2.52, -8.6, 30.37], [-2.41, -15.74, 30.53], [-2.82, -12.43, 31.47], [2.62, -11.88, 7.44], [-0.01, -11.18, 7.68], [-5.26, -8.9, 8.61], [2.63, -14.86, 9.34], [0.0, -12.64, 9.87], [2.62, -10.06, 10.61], [0.0, -16.13, 11.62], [2.63, -13.16, 12.46], [0.0, -13.16, 12.46], [0.0, -10.17, 13.32], [-5.25, -6.81, 14.29], [-0.0, -13.88, 14.99], [2.63, -11.47, 15.68], [-0.0, -17.6, 16.65], [2.63, -14.61, 17.51], [0.0, -14.61, 17.51], [0.0, -11.62, 18.37], [-5.25, -8.26, 19.34], [0.0, -15.34, 20.03], [2.63, -12.93, 20.73], [2.63, -9.57, 21.69], [-5.25, -6.58, 22.55], [-0.0, -16.07, 22.55], [0.0, -13.08, 23.42], [-0.0, -9.72, 24.38], [0.0, -16.79, 25.08], [2.63, -14.38, 25.77], [2.6, -11.0, 26.83], [-5.2, -8.08, 27.61], [-0.0, -17.8, 27.61], [-0.01, -14.32, 28.3], [-0.04, -11.05, 29.49], [-0.01, -18.24, 30.15], [2.31, -15.7, 30.54], [2.65, -12.46, 31.71], [6.47, -7.8, 59.76], [3.78, -7.8, 59.19], [5.31, -10.19, 57.42], [-1.2, -17.3, 55.87], [4.01, -7.81, 54.89], [-1.19, -17.3, 52.96], [4.01, -7.81, 51.98], [5.35, -10.18, 50.36], [-1.2, -17.3, 48.73], [4.01, -7.81, 47.76], [-1.19, -17.3, 45.83], [4.01, -7.81, 44.85], [5.35, -10.18, 43.23], [-1.2, -17.3, 41.61], [4.01, -7.81, 40.63], [-1.19, -17.3, 38.7], [4.0, -7.8, 37.77], [5.71, -9.28, 35.98], [-0.18, -17.44, 34.08], [4.98, -7.53, 33.02], [2.53, -5.43, 59.76], [-0.16, -5.43, 59.19], [1.37, -7.81, 57.42], [2.74, -5.44, 55.87], [0.07, -5.44, 54.89], [2.74, -5.44, 52.96], [0.07, -5.44, 51.98], [1.41, -7.81, 50.36], [2.74, -5.44, 48.73], [0.07, -5.44, 47.76], [2.74, -5.44, 45.83], [0.07, -5.44, 44.85], [1.41, -7.81, 43.23], [2.74, -5.44, 41.61], [0.07, -5.44, 40.63], [2.74, -5.44, 38.7], [0.05, -5.46, 37.84], [2.33, -7.6, 35.42], [3.61, -5.28, 34.16], [0.88, -5.66, 33.01], [2.53, -14.92, 59.76], [-0.16, -14.92, 59.19], [1.37, -17.3, 57.42], [2.74, -14.93, 55.87], [0.07, -14.93, 54.89], [2.74, -14.92, 52.96], [0.07, -14.93, 51.98], [-6.47, -7.81, 50.36], [2.74, -14.93, 48.73], [0.07, -14.93, 47.76], [2.74, -14.92, 45.83], [0.07, -14.93, 44.85], [-6.47, -7.81, 43.23], [2.74, -14.93, 41.61], [0.07, -14.93, 40.63], [2.74, -14.92, 38.7], [0.06, -14.95, 37.76], [1.86, -16.58, 36.06], [-4.23, -5.35, 34.47], [-0.07, -15.15, 32.2], [-1.41, -12.54, 59.76], [-4.1, -12.54, 59.19], [-2.56, -14.93, 57.42], [-1.2, -12.55, 55.87], [-3.87, -12.56, 54.89], [-1.19, -12.55, 52.96], [-3.87, -12.55, 51.98], [-2.53, -14.93, 50.36], [-1.2, -12.55, 48.73], [-3.87, -12.56, 47.76], [-1.19, -12.55, 45.83], [-3.87, -12.55, 44.85], [-2.53, -14.93, 43.23], [-1.2, -12.55, 41.61], [-3.87, -12.56, 40.63], [-1.19, -12.55, 38.7], [-3.92, -12.53, 37.75], [-1.52, -15.13, 35.39], [-0.32, -12.83, 34.03], [-3.01, -12.28, 35.09], [-5.35, -10.17, 59.76], [-0.16, -0.69, 59.19], [1.37, -3.07, 57.42], [-5.14, -10.18, 55.87], [0.07, -0.7, 54.89], [-5.13, -10.18, 52.96], [0.07, -0.7, 51.98], [1.41, -3.07, 50.36], [-5.14, -10.18, 48.73], [0.07, -0.7, 47.76], [-5.13, -10.18, 45.83], [0.07, -0.7, 44.85], [1.41, -3.07, 43.23], [-5.14, -10.18, 41.61], [0.07, -0.7, 40.63], [-5.13, -10.18, 38.7], [0.02, -0.69, 37.69], [1.8, -4.07, 36.08], [-4.16, -10.02, 33.83], [-6.73, -10.41, 34.98], [2.53, -10.17, 59.76], [-0.16, -10.17, 59.19], [1.37, -12.56, 57.42], [2.74, -10.18, 55.87], [0.07, -10.19, 54.89], [2.74, -10.18, 52.96], [0.07, -10.18, 51.98], [1.41, -12.55, 50.36], [2.74, -10.18, 48.73], [0.07, -10.19, 47.76], [2.74, -10.18, 45.83], [0.07, -10.18, 44.85], [1.41, -12.55, 43.23], [2.74, -10.18, 41.61], [0.07, -10.19, 40.63], [2.74, -10.18, 38.7], [-0.02, -10.22, 37.68], [1.75, -13.33, 36.02], [3.64, -9.93, 34.03], [0.84, -10.34, 34.9], [-1.41, -7.8, 59.76], [-4.1, -7.8, 59.19], [-2.56, -10.19, 57.42], [-1.2, -7.81, 55.87], [-3.87, -7.81, 54.89], [-1.19, -7.81, 52.96], [-3.87, -7.81, 51.98], [-2.53, -10.18, 50.36], [-1.2, -7.81, 48.73], [-3.87, -7.81, 47.76], [-1.19, -7.81, 45.83], [-3.87, -7.81, 44.85], [-2.53, -10.18, 43.23], [-1.2, -7.81, 41.61], [-3.87, -7.81, 40.63], [-1.19, -7.81, 38.7], [-3.9, -7.83, 37.8], [-2.28, -9.05, 35.78], [-0.29, -7.96, 34.08], [-5.25, -7.5, 33.01], [-1.41, -3.06, 59.76], [3.78, -12.54, 59.19], [-2.56, -5.44, 57.42], [-1.2, -3.07, 55.87], [4.01, -12.56, 54.89], [-1.19, -3.07, 52.96], [4.01, -12.55, 51.98], [-2.53, -5.44, 50.36], [-1.2, -3.07, 48.73], [4.01, -12.56, 47.76], [-1.19, -3.07, 45.83], [4.01, -12.55, 44.85], [-2.53, -5.44, 43.23], [-1.2, -3.07, 41.61], [4.01, -12.56, 40.63], [-1.19, -3.07, 38.7], [3.95, -12.51, 37.77], [-1.54, -5.76, 35.46], [-0.28, -3.3, 34.35], [4.88, -12.35, 35.05]], "relaxed_positions_A": [[-0.01, -2.39, 7.44], [5.25, -11.18, 7.68], [-0.01, -8.9, 8.61], [0.0, -5.37, 9.34], [5.25, -12.64, 9.87], [-0.01, -0.57, 10.61], [-2.62, -6.65, 11.62], [0.0, -3.67, 12.46], [-2.63, -3.67, 12.46], [5.25, -10.17, 13.32], [0.0, -6.81, 14.29], [-2.63, -4.4, 14.99], [0.0, -1.99, 15.68], [-2.63, -8.11, 16.65], [0.0, -5.13, 17.51], [-2.63, -5.13, 17.51], [5.25, -11.62, 18.37], [0.0, -8.26, 19.34], [-2.63, -5.85, 20.03], [0.0, -3.44, 20.73], [0.0, -0.08, 21.69], [0.0, -6.58, 22.55], [-2.63, -6.58, 22.55], [-2.63, -3.59, 23.42], [5.25, -9.72, 24.38], [-2.63, -7.31, 25.08], [0.0, -4.9, 25.77], [0.01, -1.46, 26.69], [-0.03, -8.04, 27.62], [-2.62, -7.73, 27.91], [-2.65, -5.05, 28.32], [5.09, -11.11, 29.37], [-2.45, -8.45, 30.6], [0.1, -6.0, 30.39], [-0.04, -2.79, 31.05], [-2.63, -11.88, 7.44], [-5.26, -11.18, 7.68], [5.25, -8.9, 8.61], [-2.62, -14.86, 9.34], [-5.25, -12.64, 9.87], [-2.63, -10.06, 10.61], [2.63, -6.65, 11.62], [-2.63, -13.16, 12.46], [2.63, -3.67, 12.46], [-5.25, -10.17, 13.32], [5.25, -6.81, 14.29], [2.63, -4.4, 14.99], [-2.63, -11.47, 15.68], [2.63, -8.11, 16.65], [-2.63, -14.61, 17.51], [2.63, -5.13, 17.51], [-5.25, -11.62, 18.37], [5.25, -8.26, 19.34], [2.63, -5.85, 20.03], [-2.63, -12.93, 20.73], [-2.63, -9.57, 21.69], [5.25, -6.58, 22.55], [2.63, -6.58, 22.55], [2.63, -3.59, 23.42], [-5.25, -9.72, 24.38], [2.63, -7.31, 25.08], [-2.63, -14.38, 25.77], [-2.61, -11.05, 26.79], [5.23, -8.12, 27.58], [2.62, -7.98, 27.77], [2.66, -5.03, 28.26], [-5.18, -11.11, 29.26], [2.52, -8.6, 30.35], [-2.42, -15.74, 30.54], [-2.84, -12.42, 31.47], [2.62, -11.88, 7.44], [-0.01, -11.18, 7.68], [-5.26, -8.9, 8.61], [2.63, -14.86, 9.34], [0.0, -12.64, 9.87], [2.62, -10.06, 10.61], [0.0, -16.13, 11.62], [2.63, -13.16, 12.46], [0.0, -13.16, 12.46], [0.0, -10.17, 13.32], [-5.25, -6.81, 14.29], [0.0, -13.88, 14.99], [2.63, -11.47, 15.68], [0.0, -17.6, 16.65], [2.63, -14.61, 17.51], [0.0, -14.61, 17.51], [0.0, -11.62, 18.37], [-5.25, -8.26, 19.34], [0.0, -15.34, 20.03], [2.63, -12.93, 20.73], [2.63, -9.57, 21.69], [-5.25, -6.58, 22.55], [0.0, -16.07, 22.55], [0.0, -13.08, 23.42], [0.0, -9.72, 24.38], [0.0, -16.79, 25.08], [2.63, -14.38, 25.77], [2.59, -10.99, 26.82], [-5.2, -8.09, 27.62], [-0.0, -17.82, 27.6], [-0.01, -14.35, 28.29], [-0.05, -11.08, 29.49], [-0.02, -18.25, 30.13], [2.31, -15.7, 30.55], [2.67, -12.47, 31.72], [6.46, -7.8, 59.8], [3.77, -7.8, 59.23], [5.31, -10.19, 57.46], [-1.2, -17.3, 55.9], [4.0, -7.82, 54.93], [-1.2, -17.3, 52.99], [4.0, -7.81, 52.02], [5.34, -10.18, 50.4], [-1.2, -17.3, 48.77], [4.0, -7.82, 47.8], [-1.2, -17.3, 45.86], [4.0, -7.81, 44.89], [5.34, -10.18, 43.27], [-1.2, -17.3, 41.64], [4.0, -7.82, 40.67], [-1.2, -17.3, 38.73], [4.01, -7.79, 37.81], [5.71, -9.25, 35.99], [-0.18, -17.42, 34.11], [4.99, -7.52, 33.02], [2.53, -5.43, 59.8], [-0.16, -5.43, 59.23], [1.37, -7.82, 57.46], [2.74, -5.44, 55.9], [0.06, -5.44, 54.93], [2.74, -5.44, 52.99], [0.07, -5.44, 52.02], [1.4, -7.81, 50.4], [2.74, -5.44, 48.77], [0.06, -5.44, 47.8], [2.74, -5.44, 45.86], [0.07, -5.44, 44.89], [1.4, -7.81, 43.27], [2.74, -5.44, 41.64], [0.06, -5.44, 40.67], [2.74, -5.44, 38.73], [0.05, -5.47, 37.87], [2.34, -7.59, 35.44], [3.62, -5.28, 34.19], [0.9, -5.65, 33.03], [2.53, -14.92, 59.8], [-0.16, -14.92, 59.23], [1.37, -17.3, 57.46], [2.74, -14.93, 55.9], [0.06, -14.93, 54.93], [2.74, -14.93, 52.99], [0.07, -14.93, 52.02], [-6.47, -7.81, 50.4], [2.74, -14.93, 48.77], [0.06, -14.93, 47.8], [2.74, -14.93, 45.86], [0.07, -14.93, 44.89], [-6.47, -7.81, 43.27], [2.74, -14.93, 41.64], [0.06, -14.93, 40.67], [2.74, -14.93, 38.73], [0.05, -14.95, 37.8], [1.86, -16.56, 36.08], [-4.23, -5.34, 34.51], [-0.08, -15.15, 32.18], [-1.41, -12.55, 59.8], [-4.1, -12.55, 59.23], [-2.57, -14.93, 57.46], [-1.2, -12.56, 55.9], [-3.88, -12.56, 54.93], [-1.2, -12.56, 52.99], [-3.87, -12.56, 52.02], [-2.54, -14.93, 50.4], [-1.2, -12.56, 48.77], [-3.88, -12.56, 47.8], [-1.2, -12.56, 45.86], [-3.87, -12.56, 44.89], [-2.54, -14.93, 43.27], [-1.2, -12.56, 41.64], [-3.88, -12.56, 40.67], [-1.2, -12.56, 38.73], [-3.92, -12.54, 37.79], [-1.51, -15.11, 35.39], [-0.32, -12.82, 34.03], [-3.01, -12.27, 35.11], [-5.35, -10.18, 59.8], [-0.16, -0.69, 59.23], [1.37, -3.07, 57.46], [-5.14, -10.19, 55.9], [0.06, -0.7, 54.93], [-5.14, -10.18, 52.99], [0.07, -0.7, 52.02], [1.4, -3.07, 50.4], [-5.14, -10.18, 48.77], [0.06, -0.7, 47.8], [-5.14, -10.18, 45.86], [0.07, -0.7, 44.89], [1.4, -3.07, 43.27], [-5.14, -10.18, 41.64], [0.06, -0.7, 40.67], [-5.14, -10.18, 38.73], [0.02, -0.68, 37.73], [1.79, -4.09, 36.09], [-4.16, -10.01, 33.85], [-6.74, -10.41, 34.99], [2.53, -10.18, 59.8], [-0.16, -10.18, 59.23], [1.37, -12.56, 57.46], [2.74, -10.19, 55.9], [0.06, -10.19, 54.93], [2.74, -10.18, 52.99], [0.07, -10.18, 52.02], [1.4, -12.56, 50.4], [2.74, -10.18, 48.77], [0.06, -10.19, 47.8], [2.74, -10.18, 45.86], [0.07, -10.18, 44.89], [1.4, -12.56, 43.27], [2.74, -10.18, 41.64], [0.06, -10.19, 40.67], [2.74, -10.18, 38.73], [-0.02, -10.22, 37.72], [1.73, -13.34, 36.03], [3.67, -9.92, 34.03], [0.86, -10.33, 34.92], [-1.41, -7.8, 59.8], [-4.1, -7.8, 59.23], [-2.57, -10.19, 57.46], [-1.2, -7.81, 55.9], [-3.88, -7.82, 54.93], [-1.2, -7.81, 52.99], [-3.87, -7.81, 52.02], [-2.54, -10.18, 50.4], [-1.2, -7.81, 48.77], [-3.88, -7.82, 47.8], [-1.2, -7.81, 45.86], [-3.87, -7.81, 44.89], [-2.54, -10.18, 43.27], [-1.2, -7.81, 41.64], [-3.88, -7.82, 40.67], [-1.2, -7.81, 38.73], [-3.9, -7.82, 37.84], [-2.29, -9.02, 35.79], [-0.28, -7.94, 34.11], [-5.23, -7.47, 33.02], [-1.41, -3.06, 59.8], [3.77, -12.55, 59.23], [-2.57, -5.44, 57.46], [-1.2, -3.07, 55.9], [4.0, -12.56, 54.93], [-1.2, -3.07, 52.99], [4.0, -12.56, 52.02], [-2.54, -5.44, 50.4], [-1.2, -3.07, 48.77], [4.0, -12.56, 47.8], [-1.2, -3.07, 45.86], [4.0, -12.56, 44.89], [-2.54, -5.44, 43.27], [-1.2, -3.07, 41.64], [4.0, -12.56, 40.67], [-1.2, -3.07, 38.73], [3.95, -12.51, 37.81], [-1.53, -5.74, 35.47], [-0.27, -3.3, 34.35], [4.89, -12.35, 35.08]], "largest_force_eV_per_A": 0.025}, "notes_on_the_results": {"warnings": ["The slab of Ba₄Sb₂O carries a field, by which its levels are put 0.12 eV lower at the interface than in its middle. The values are less sure for that.", "The joined cell has rearranged, moving an atom of Mg in Mg₃Sb₂ by 1.8 Å, and another search could end elsewhere.", "Alone, the slab of Mg₃Sb₂ has rearranged, moving an atom of Sb by 2.5 Å. Its bare levels are that slab's, and the work is measured against it."]}, "run_times": ["structure search with the learned potential PET-MAD and D3 (265 atoms): 772 s on 16 vCPUs (AMD EPYC).", "r²SCAN+rVV10 potentials and edges of a bulk crystal in our DFT code, 2 runs (5 to 7 atoms): 7 to 9 s each on 16 vCPUs (AMD EPYC).", "HSE06 band edges of a bulk crystal in our DFT code, 2 runs (5 to 7 atoms): 7 to 8 s each on 16 vCPUs (AMD EPYC).", "r²SCAN+rVV10 relaxation of a slab in our DFT code, 2 runs (265 atoms): 586 to 966 s each on 60 vCPUs (AMD EPYC, Intel Xeon).", "r²SCAN+rVV10 single point of a slab in our DFT code, 2 runs (265 atoms): 426 to 558 s each on 60 vCPUs (Intel Xeon).", "r²SCAN+rVV10 relaxation of a slab in our DFT code, 3 runs (105 to 160 atoms): 261 to 442 s each on 16 vCPUs (Intel Xeon).", "r²SCAN+rVV10 single point of a slab in our DFT code, 3 runs (105 to 160 atoms): 132 to 261 s each on 16 vCPUs (Intel Xeon).", "r²SCAN+rVV10 relaxation of a slab in our DFT code, with no result as it stopped with an error, 4 runs: 578 to 794 s each on 16 vCPUs (Intel Xeon).", "r²SCAN+rVV10 single point of a slab in our DFT code, with no result as it stopped with an error, 4 runs: 619 to 1,000 s each on 16 vCPUs (Intel Xeon)."]}